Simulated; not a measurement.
{"formula": "Zr3Ti2In3", "space_group": "P6_3/mcm", "property": "orbital make-up of the electronic states", "method": {"name": "r²SCAN, with Löwdin's projections of the states", "program": "our DFT code", "known_error": "In our tests on 61 crystals, our DFT code and VASP agreed within 0.05 eV on a centre and 1 point on a share nine times in ten, but another choice of orbitals often changes a share by 10 to 60% of itself, and typically moves a centre by 0.1 eV, or by 0.3 for an early metal's d and 0.7 for a metal's p."}, "notes": ["Our DFT code projects the states on free atoms' orbitals, made orthogonal by Löwdin's method, and our own script averages over energy, so counts and shares are approximate.", "A shell's centre is the mean energy of the middle 80% of its filled states, over all its element's atoms, and its marks are the means around their 10% and 90% points. Its count includes its share of the bonds, so a formally empty shell has one too.", "Energies are from the Fermi level, and states are counted down to −17 eV. A shell may have gaps between its marks, so its centre is a mean and needn't be a level. Weight in a distant band can pull a mark far out, and the centre too.", "Densities of states are of both spins, and are converged to about 5%, except beside narrow peaks and in dips. Those at the Fermi level are averaged over about 0.1 eV, so beside a steep edge they take in its tail.", "The rest of the states lies in shells that aren't named, such as most elements' outer s, or in no orbital, as between the atoms. Most metals' empty p shells aren't projected on, so their neighbours' counts and shares take in part of that weight.", "These states are calculated without spin–orbit coupling, which would split In 5p.", "The remaining notes are on the crystal's structure and ground state.", "r²SCAN can give a metal moments that are too large, or that the real one lacks, and can choose the wrong order."], "caution": "The crystal's structure or ground state is in some doubt; see the notes after the results.", "values": {"filled_shells": {"Zr 4d": {"electrons_per_atom": 3.0, "centre_eV": -1.23, "lower_mark_eV": -3.9, "upper_mark_eV": -0.2}, "Ti 3d": {"electrons_per_atom": 2.8, "centre_eV": -1.08, "lower_mark_eV": -3.5, "upper_mark_eV": -0.2}, "In 5s": {"electrons_per_atom": 1.1, "centre_eV": -5.79, "lower_mark_eV": -7.4, "upper_mark_eV": -2.9}, "In 5p": {"electrons_per_atom": 2.6, "centre_eV": -1.96, "lower_mark_eV": -4.9, "upper_mark_eV": -0.5}}, "states_at_the_fermi_level_per_eV_per_atom": 0.63, "mean_states_per_eV_per_atom_in_ranges_from_the_fermi_level": {"−1.5 to 0 eV": 1.22, "−0.3 to 0 eV": 1.02, "0 to 0.3 eV": 0.6, "0 to 1.5 eV": 0.8}, "shares_at_the_fermi_level_percent": {"Zr 4d": 52, "Ti 3d": 34, "In 5p": 10, "the rest": 4}, "states_at_the_fermi_level_per_eV_per_atom_of_its_element": {"Zr 4d": 0.87, "Ti 3d": 0.85, "In 5s": 0.005, "In 5p": 0.16}}, "structure": {"cell": {"a": 8.346, "c": 5.66}, "sites": [["Zr", "6g", 0.2344, 0, 0.25], ["Ti", "4d", "1/3", "2/3", 0], ["In", "6g", 0.5961, 0, 0.25]], "relaxed_in": "r²SCAN", "starting_structure": "a guess, made by putting other elements into another crystal's structure, and relaxing or resizing it with learned potentials"}, "ground_state": {"method": "r²SCAN", "program": "our DFT code", "energy_above_hull_meV_per_atom": 16, "magnetic_order": "ferromagnetic", "kind_of_order_is_decided_in_this_method": false}, "notes_on_the_results": {"notes": ["Within 1.5 eV of the Fermi level the density of states, per eV and atom and averaged over about 0.1 eV, is highest (1.70) at −1.05 eV. It stays above half of that from −1.43 to −0.12 eV. Within 1.5 eV of the Fermi level it is lowest (0.50) at +0.30 eV.", "The remaining notes are on the crystal's structure and ground state.", "The magnetic order is undecided, since the lowest states are too close to rank with confidence."]}, "run_times": {"this_property": ["Our DFT code, r²SCAN single point with density of states (16 atoms, 175 k-points, 972-point k-mesh for the density of states, spin-polarised): 67 s on 16 vCPUs (Intel Xeon)."]}}